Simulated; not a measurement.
{"material": "F-43m ZnSe(100) on I4mm Pb₂ZrTiO₆(110) [perovskite (100)]", "family": "junctions of semiconductors and insulators", "design": {"substrate": "Pb2ZrTiO6", "film": "ZnSe", "fit": 1}, "method": "One abrupt interface between two stoichiometric slabs in vacuum, at 0 K, with the film strained to the substrate. Indices are on the axes of each space group's standard setting. Each crystal was relaxed beforehand in r²SCAN+rVV10 in VASP. The learned potential PET-MAD ranked its faces and endings, and with D3 chose the arrangement, and but for magnetic metals and some other magnets set the film's thinning and inner displacements and each slab's far face, which DFT holds as they are. r²SCAN+rVV10 in our DFT code (PAW, 480 eV, dipole correction) relaxed up to 6 Å on each side of the interface, and the same atoms of each slab alone, for up to three pairs of endings. The values are those of the pair with the highest work of separation less the cost of its two cuts, which is the potential's less what the bare slabs gain in DFT. Band edges are those of the unstrained bulk crystals in HSE06, plus any spin–orbit shift, lined up by the atoms' potentials in each slab's middle, and followed to the interface along any field there. The spin–orbit shifts of Pb₂ZrTiO₆ are HSE06's own, on that build. They're how far the whole zone's edges move, against the mean potential, when the coupling is turned on. The spin–orbit shifts of ZnSe are from r²SCAN in VASP.", "check_against_measurements": {"summary": "The valence offsets were compared with published measurements on 103 pairs, whatever face was measured, and the conduction offsets on 40, many of them derived from measured gaps. They were 0.91 and 0.93 eV off (root mean square). Half of the valence offsets were within 0.38 eV, but 19 missed by over 1 eV, and the worst by 3.9 eV. Sorted afterwards, those with a face that is said to be made neutral by a partly filled plane, or with a warning of a field, did no better than predicting no change, and those with a gap of over 6 eV were about 1.2 eV off. The work and the dipole are unchecked. About a fifth of the library was added after this comparison: most of its magnets, ordered alloys and semimetals, every crystal of over 24 atoms, and those with Pr, Nd or a noble gas.", "properties": {"valence offset": {"bar": "missed, with a mean error in a change of 0.92 eV, against a bar of 0.35 and 1.76 for predicting no change", "least_change_taken_as_resolved": "0.95 eV"}, "conduction offset": {"bar": "missed, with a mean error in a change of 0.70 eV, against a bar of 0.35 and 1.42 for predicting no change", "least_change_taken_as_resolved": "0.95 eV"}}}, "known_limit": "Our DFT code often warns that a k-mesh, which is shifted off Γ, lacks the crystal's symmetry. For 107 bulk crystals with that warning, the HSE06 gaps were within 0.1 eV of VASP's. Its effect on the slabs is untested.", "warnings": ["Pb₂ZrTiO₆ is a small ordered cell, which stands for a crystal whose mixed atoms are usually disordered. Its gap and band edges may differ from a random one's by a few tenths of an eV.", "Nothing tests how far the two crystals would react in time, or whether this interface could be grown. Other faces, endings or oxygen contents can give very different values."], "caution": "Some of these results are doubtful; see the notes after them.", "substrate": {"formula": "Pb2ZrTiO6", "space_group": "I4mm", "lattice_lengths_A": [5.683, 5.683, 8.287], "face": "(110)", "cells_in_the_ending": 1, "outer_planes_before_relaxing": "ZrTiO₄, Pb₂O₂ at 2.0 Å", "on_the_relaxed_bare_face": "each element's outermost atom lies at a depth of 0.0 Å for O, 0.1 Å for Zr, 0.2 Å for Ti and 1.7 Å for Pb", "hse06_gap_eV": 3.11, "r2scan_rvv10_gap_without_spin_orbit_coupling_eV": 2.58, "spin_orbit_coupling_included": true, "bare_ionisation_energy_eV": 5.81, "bare_electron_affinity_eV": 2.7}, "film": {"formula": "ZnSe", "space_group": "F-43m", "lattice_lengths_A": [5.645, 5.645, 5.645], "face": "(100)", "cells_in_the_ending": 2, "outer_planes_before_relaxing": "Zn, Se₂ at 1.4 Å, Zn₂ at 2.8 Å", "on_the_relaxed_bare_face": "each element's outermost atom lies at a depth of 0.0 Å for Zn and 0.1 Å for Se", "note": "The lattice lengths are the unstrained crystal's, and the bare levels the strained film's.", "hse06_gap_eV": 2.34, "r2scan_rvv10_gap_without_spin_orbit_coupling_eV": 1.87, "spin_orbit_coupling_included": true, "bare_ionisation_energy_eV": 5.93, "bare_electron_affinity_eV": 3.59}, "fit": "2 cells of ZnSe(100) on 1 of Pb₂ZrTiO₆(110), with [001] along [1-11], in 33.3 Å² and 78 atoms; the film is strained by +3.8% and +0.7% in the plane and −2.5% along its normal", "values": {"valence_offset_eV": 0.67, "conduction_offset_eV": -0.1, "work_of_separation_J_per_m2": 1.1, "shortest_distance_across_A": 1.93, "interface_dipole_eV": 0.78, "alignment": "between types I and II, as the two conduction edges are nearly level"}, "standard_errors": {}, "definitions": {"valence_offset_eV": "The film's valence edge less the substrate's.", "conduction_offset_eV": "The film's conduction edge less the substrate's.", "work_of_separation_J_per_m2": "The energy to part the interface into two relaxed slabs, with the film still strained.", "shortest_distance_across_A": "The shortest distance between an atom of the substrate and one of the film.", "interface_dipole_eV": "How far joining raises the film's levels against the substrate's, from where a common vacuum level puts them."}, "search": ["the learned potential PET-MAD, with D3's dispersion, relaxed 32 placings of 4 pairs of endings, and has a work of separation of 1.12 J/m² for this one", "Pb₂ZrTiO₆ ends, before relaxing and in one cell of its face, in ZrTiO₄, Pb₂O₂ at 2.0 Å", "ZnSe(100) is made neutral by a partly filled outer plane, and ends, before relaxing and in 2 cells of its face, in Zn, Se₂ at 1.4 Å, Zn₂ at 2.8 Å", "Pb₂ZrTiO₆'s indices are on its ordered cell's axes, and its (110) is the (100) face of its parent perovskite"], "other_endings": null, "bonding": "shortest distance across 1.93 Å (Zn–O, the film's atom first); contacts within 1.17 times their covalent radii and 0.7 Å of both atoms' shortest: Zn–O 3.0 per nm² at 1.93 Å, Se–Zr 3.0 per nm² at 2.88 Å, Se–Ti 3.0 per nm² at 2.91 Å", "structure": {"cell_A": [[5.772, 0.0, 0.0], [-0.177, 5.769, 0.0], [0.0, 0.0, 51.2]], "symbols": "O Pb Pb O Zr Ti O O O O O Pb Pb O Zr Ti O O O O O Pb Pb O Zr Ti O O O O O Pb Pb O Zr Ti O O O O O Pb Pb O Zr Ti O O O O Zn Se Se Zn Zn Se Se Zn Zn Se Se Zn Zn Se Se Zn Zn Se Se Zn Zn Se Se Zn Zn Se Se Zn", "substrate_atoms": 50, "positions_from_the_learned_potential_A": [[4.8, 1.56, 6.83], [4.1, 3.86, 6.92], [1.29, 1.42, 6.85], [1.71, 3.7, 6.96], [4.5, 1.13, 8.82], [1.47, 4.09, 8.78], [3.43, 2.86, 8.88], [-0.03, 5.16, 8.72], [2.82, 5.53, 8.74], [0.63, 2.26, 8.92], [1.75, 3.92, 10.79], [1.43, 1.33, 10.93], [4.19, 4.09, 10.88], [4.72, 1.11, 10.91], [1.51, 4.14, 12.87], [4.49, 1.24, 12.87], [0.11, 5.5, 12.87], [3.18, 2.52, 12.87], [0.28, 2.45, 12.87], [3.16, 5.42, 12.87], [4.69, 1.05, 14.82], [4.25, 4.28, 14.88], [1.45, 1.39, 14.88], [1.72, 3.93, 14.93], [4.48, 1.25, 16.88], [1.52, 4.12, 16.88], [3.08, 2.61, 16.88], [0.2, 5.4, 16.88], [3.07, 5.33, 16.88], [0.36, 2.53, 16.88], [1.72, 3.93, 18.84], [1.45, 1.39, 18.89], [4.25, 4.28, 18.89], [4.69, 1.05, 18.95], [1.51, 4.13, 20.88], [4.49, 1.26, 20.9], [0.08, 5.46, 20.97], [3.2, 2.53, 20.85], [0.29, 2.43, 20.89], [3.14, 5.43, 20.88], [4.58, 1.11, 22.87], [4.3, 4.29, 22.93], [1.52, 1.4, 23.04], [1.77, 3.89, 22.95], [4.57, 1.19, 24.89], [1.49, 4.19, 24.77], [3.08, 2.57, 25.06], [0.19, 5.44, 24.71], [3.01, 5.36, 24.83], [0.32, 2.6, 24.81], [0.13, 2.65, 44.37], [1.69, 4.26, 44.26], [4.35, 1.04, 44.26], [0.04, 5.53, 42.86], [3.02, 2.65, 42.86], [1.61, 1.21, 41.45], [4.43, 4.08, 41.44], [0.13, 2.65, 40.1], [2.93, 5.53, 40.1], [1.53, 4.09, 38.69], [4.51, 1.2, 38.69], [0.05, 5.53, 37.34], [3.02, 2.65, 37.34], [1.62, 1.2, 35.94], [4.42, 4.09, 35.94], [0.13, 2.65, 34.59], [2.93, 5.53, 34.59], [1.53, 4.09, 33.19], [4.51, 1.2, 33.19], [0.05, 5.53, 31.85], [3.03, 2.64, 31.86], [1.63, 1.21, 30.45], [4.41, 4.08, 30.45], [0.16, 2.68, 29.11], [2.91, 5.5, 29.11], [1.41, 4.2, 27.67], [4.61, 1.1, 27.75], [3.0, 2.65, 27.0]], "relaxed_positions_A": [[4.8, 1.56, 6.83], [4.1, 3.86, 6.92], [1.29, 1.42, 6.85], [1.71, 3.7, 6.96], [4.5, 1.13, 8.82], [1.47, 4.09, 8.78], [3.43, 2.86, 8.88], [-0.03, 5.16, 8.72], [2.82, 5.53, 8.74], [0.63, 2.26, 8.92], [1.75, 3.92, 10.79], [1.43, 1.33, 10.93], [4.19, 4.09, 10.88], [4.72, 1.11, 10.91], [1.51, 4.14, 12.87], [4.49, 1.24, 12.87], [0.11, 5.5, 12.87], [3.18, 2.52, 12.87], [0.28, 2.45, 12.87], [3.16, 5.42, 12.87], [4.69, 1.05, 14.82], [4.25, 4.28, 14.88], [1.45, 1.39, 14.88], [1.72, 3.93, 14.93], [4.48, 1.25, 16.88], [1.52, 4.12, 16.88], [3.08, 2.61, 16.88], [0.2, 5.4, 16.88], [3.07, 5.33, 16.88], [0.36, 2.53, 16.88], [1.72, 3.93, 18.84], [1.45, 1.39, 18.89], [4.25, 4.28, 18.89], [4.69, 1.05, 18.95], [1.51, 4.13, 20.88], [4.49, 1.26, 20.89], [0.09, 5.48, 20.98], [3.19, 2.52, 20.85], [0.28, 2.44, 20.89], [3.15, 5.43, 20.88], [4.58, 1.12, 22.87], [4.3, 4.27, 22.95], [1.51, 1.37, 23.0], [1.77, 3.88, 22.95], [4.57, 1.19, 24.89], [1.5, 4.17, 24.77], [3.09, 2.59, 25.06], [0.18, 5.42, 24.69], [3.01, 5.36, 24.83], [0.33, 2.59, 24.82], [0.12, 2.66, 44.39], [1.69, 4.26, 44.29], [4.34, 1.05, 44.28], [0.04, 5.53, 42.88], [3.01, 2.65, 42.88], [1.6, 1.22, 41.47], [4.42, 4.08, 41.46], [0.13, 2.65, 40.12], [2.93, 5.54, 40.12], [1.53, 4.09, 38.71], [4.5, 1.21, 38.71], [0.04, 5.54, 37.36], [3.01, 2.65, 37.36], [1.62, 1.21, 35.96], [4.41, 4.09, 35.96], [0.13, 2.65, 34.61], [2.93, 5.54, 34.61], [1.53, 4.09, 33.21], [4.5, 1.21, 33.21], [0.04, 5.54, 31.87], [3.02, 2.65, 31.88], [1.62, 1.22, 30.47], [4.41, 4.09, 30.47], [0.15, 2.68, 29.13], [2.9, 5.51, 29.13], [1.41, 4.21, 27.68], [4.6, 1.11, 27.77], [2.99, 2.66, 26.99]], "largest_force_eV_per_A": 0.054}, "notes_on_the_results": {"warnings": ["ZnSe's bare levels, and so the dipole, are those of its partly filled plane, and may be far from a real surface's. So may the line-up, where the crystals hardly bond.", "Alone, the slab of ZnSe has rearranged, moving an atom of Zn by 1.2 Å, much as in the joined cell. Its bare levels are that slab's, and the work is measured against it.", "The comparison with measurements had no search of the whole zone, and took every spin–orbit shift from r²SCAN, so it doesn't test how the edges of Pb₂ZrTiO₆ are found here."], "why_null": "Values of other_endings that aren't known to be sound are left out."}, "run_times": ["structure search with the learned potential PET-MAD and D3 (78 atoms): 219 s on 16 vCPUs (AMD EPYC).", "r²SCAN+rVV10 potentials and edges of a bulk crystal in our DFT code, 2 runs (2 to 10 atoms): 5 to 7 s each on 16 vCPUs (AMD EPYC, Intel Xeon).", "HSE06 band edges of a bulk crystal in our DFT code, 2 runs (2 to 10 atoms): 6 to 39 s each on 16 vCPUs (AMD EPYC, Intel Xeon).", "r²SCAN+rVV10 relaxation of a slab in our DFT code, 7 runs (28 to 78 atoms): 30 to 389 s each on 16 vCPUs (AMD EPYC).", "r²SCAN+rVV10 single point of a slab in our DFT code, 7 runs (28 to 78 atoms): 20 to 117 s each on 16 vCPUs (AMD EPYC).", "HSE06 band edges of Pb₂ZrTiO₆, at listed points and over the zone, in our DFT code (10 atoms): 21 s on 16 vCPUs (AMD EPYC).", "HSE06 band edges of Pb₂ZrTiO₆ over the zone, without and with spin–orbit coupling, each started from r²SCAN, in our DFT code (10 atoms): 351 s on 16 vCPUs (Intel Xeon).", "HSE06 band edges of ZnSe, at listed points and over the zone, in our DFT code (2 atoms): 10 s on 16 vCPUs (Intel Xeon)."]}